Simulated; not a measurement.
{"series": "Single impacts of Br at 25 eV on a rearranged form of amorphous Si₃N₄ with F and NH, along the normal", "what_changes": "the aim", "about": "These values are gathered from the members' own records, and the series may have further members that aren't given here. A pair of members is compared in the methods that have both. The methods disagree on it if two put it in opposite orders, each by more than any stated margin, and it's otherwise too close to tell if one is within that margin. Signs are counted likewise. A percentage is null where the mean size is within the margin. Agreement between methods doesn't show that they're right.", "quantities": [{"quantity": "the share of its energy that the projectile takes away, in %", "methods_and_checks": ["Each value is from one trajectory of a neutral atom into a slab at rest, by Born–Oppenheimer dynamics in VASP in the functional that is named. It hasn't been checked against measurements. The periodic cells are small, which can change what leaves and the damage. Such cells were tested against much larger ones with Ar, on a learned potential. Where either cell lost an atom off its top, both lost as many in about 70%. The counts of broken bonds differed by 28% of their mean. Bonds are judged by distance."], "members": [{"member": "a point 0.1 Å from the highest Si atom", "note": "In r²SCAN: The Br stays, and once relaxed lies 0.9 Å above the host's top, bonded to 1 N (1.87 Å). Nothing leaves within 238 fs. Once relaxed, atoms of the slab that have moved by over 1 Å: 2 Si, 1 F and 2 H (the deepest began 2.1 Å beneath the host's top). The furthest move is 3.37 Å. Bonds between its remaining atoms that are broken: 3 Si–N and 1 Si–F. New ones: 2 Si–N and 1 Si–F (1.59 to 1.79 Å).", "r²SCAN": 0.0}, {"member": "point 1 of an evenly scattered sequence", "note": "In r²SCAN: The Br stays, and once relaxed lies 1.6 Å above the host's top, 2.56 Å from the nearest H. Nothing leaves within 500 fs. Once relaxed, the slab's remaining atoms are within 0.8 Å of their places, and no bond between them is broken or new. Its own record lists a doubt.", "r²SCAN": 0.0}]}, {"quantity": "the projectile's greatest depth beneath the host's highest atom, in Å", "methods_and_checks": ["Each value is from one trajectory of a neutral atom into a slab at rest, by Born–Oppenheimer dynamics in VASP in the functional that is named. It hasn't been checked against measurements."], "members": [{"member": "a point 0.1 Å from the highest Si atom", "r²SCAN": 0.13}, {"member": "point 1 of an evenly scattered sequence", "note": "Its own record lists a doubt.", "r²SCAN": 0.84}]}, {"quantity": "the greatest kinetic energy of any of the slab's atoms, in eV", "methods_and_checks": ["Each value is from one trajectory of a neutral atom into a slab at rest, by Born–Oppenheimer dynamics in VASP in the functional that is named. It hasn't been checked against measurements."], "members": [{"member": "a point 0.1 Å from the highest Si atom", "r²SCAN": 8.93}, {"member": "point 1 of an evenly scattered sequence", "note": "Its own record lists a doubt.", "r²SCAN": 5.03}]}, {"quantity": "the potential energy at the step with the greatest force on the projectile, in eV", "methods_and_checks": ["Single points in VASP on structures from one r²SCAN trajectory for each member, counted from the slab at rest and the projectile far away. All the methods share those structures, and what an impact leaves is partly chance, so their agreement doesn't make a jump between members a trend. No such energy has been checked against a measurement."], "members": [{"member": "a point 0.1 Å from the highest Si atom", "r²SCAN": 4.95, "r²SCAN+rVV10": 4.82, "PBEsol": 4.58, "RPBE": 5.38}, {"member": "point 1 of an evenly scattered sequence", "note": "Its own record lists a doubt.", "r²SCAN": 9.65, "r²SCAN+rVV10": 9.42, "PBEsol": 8.94, "RPBE": 10.37}], "agreement": {"margin": 0.2, "all methods": {"on_each_member's_sign": {"agree": 2, "disagree": 0}, "on_each_pair's_order": {"agree": 1, "disagree": 0}}, "r²SCAN+rVV10 against r²SCAN": {"on_each_member's_sign": {"agree": 2, "disagree": 0}, "on_each_pair's_order": {"agree": 1, "disagree": 0}, "mean_difference": -0.18, "mean_absolute_difference_as_percent_of_the_mean_size": 2.5, "mean_absolute_difference_in_changes_between_members_as_percent_of_their_mean_size": 2.1}, "PBEsol against r²SCAN": {"on_each_member's_sign": {"agree": 2, "disagree": 0}, "on_each_pair's_order": {"agree": 1, "disagree": 0}, "mean_difference": -0.54, "mean_absolute_difference_as_percent_of_the_mean_size": 7.4, "mean_absolute_difference_in_changes_between_members_as_percent_of_their_mean_size": 7.2}, "RPBE against r²SCAN": {"on_each_member's_sign": {"agree": 2, "disagree": 0}, "on_each_pair's_order": {"agree": 1, "disagree": 0}, "mean_difference": 0.575, "mean_absolute_difference_as_percent_of_the_mean_size": 7.9, "mean_absolute_difference_in_changes_between_members_as_percent_of_their_mean_size": 6.2}}}, {"quantity": "the lasting energy of the relaxed slab and of all that left it, in eV", "methods_and_checks": ["Single points in VASP on structures from one r²SCAN trajectory for each member, counted from the slab at rest and the projectile far away. All the methods share those structures, and what an impact leaves is partly chance, so their agreement doesn't make a jump between members a trend. No such energy has been checked against a measurement. The periodic cells are small, which can change what leaves and the damage. Such cells were tested against much larger ones with Ar, on a learned potential. Where either cell lost an atom off its top, both lost as many in about 70%. The counts of broken bonds differed by 28% of their mean. Bonds are judged by distance."], "members": [{"member": "a point 0.1 Å from the highest Si atom", "r²SCAN": 4.21, "r²SCAN+rVV10": 4.04, "PBEsol": 3.81, "RPBE": 4.51}, {"member": "point 1 of an evenly scattered sequence", "note": "Its own record lists a doubt.", "r²SCAN": -0.66, "r²SCAN+rVV10": -0.8, "PBEsol": -0.79, "RPBE": -0.4}], "agreement": {"margin": 0.3, "all methods": {"on_each_member's_sign": {"agree": 2, "disagree": 0}, "on_each_pair's_order": {"agree": 1, "disagree": 0}}, "r²SCAN+rVV10 against r²SCAN": {"on_each_member's_sign": {"agree": 2, "disagree": 0}, "on_each_pair's_order": {"agree": 1, "disagree": 0}, "mean_difference": -0.155, "mean_absolute_difference_as_percent_of_the_mean_size": 6.4, "mean_absolute_difference_in_changes_between_members_as_percent_of_their_mean_size": 0.6}, "PBEsol against r²SCAN": {"on_each_member's_sign": {"agree": 2, "disagree": 0}, "on_each_pair's_order": {"agree": 1, "disagree": 0}, "mean_difference": -0.265, "mean_absolute_difference_as_percent_of_the_mean_size": 10.9, "mean_absolute_difference_in_changes_between_members_as_percent_of_their_mean_size": 5.5}, "RPBE against r²SCAN": {"on_each_member's_sign": {"agree": 2, "disagree": 0}, "on_each_pair's_order": {"agree": 1, "disagree": 0}, "mean_difference": 0.28, "mean_absolute_difference_as_percent_of_the_mean_size": 11.5, "mean_absolute_difference_in_changes_between_members_as_percent_of_their_mean_size": 0.8}}}]}